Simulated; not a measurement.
{"material": "P2₁/m Pt₆Si₅(001) on Pmc2₁ AlGaN₂(010) [wurtzite (10-10)]", "family": "metals on semiconductors and insulators", "design": {"substrate": "AlGaN2", "film": "Pt6Si5", "fit": 1}, "method": "One abrupt interface between two stoichiometric slabs in vacuum, at 0 K, with the film strained to the substrate. Indices are on the axes of each space group's standard setting. Each crystal was relaxed beforehand in r²SCAN+rVV10 in VASP. The learned potential PET-MAD ranked its faces and endings, and with D3 chose the arrangement, and but for magnetic metals and some other magnets set the film's thinning and inner displacements and each slab's far face, which DFT holds as they are. r²SCAN+rVV10 in our DFT code (PAW, 480 eV, dipole correction) relaxed up to 6 Å on each side of the interface, and the same atoms of each slab alone, for up to three pairs of endings. The values are those of the pair with the highest work of separation less the cost of its two cuts, which is the potential's less what the bare slabs gain in DFT. Band edges are those of the unstrained bulk crystals in HSE06, plus any spin–orbit shift from r²SCAN in VASP, lined up by the atoms' potentials in each slab's middle, and followed to the interface along any field there.", "check_against_measurements": {"summary": "The barriers were compared with published measurements on 249 pairs, whatever face was measured and with a pair's two barriers related by its measured gap, and were 0.45 eV off for electrons and 0.53 for holes (root mean square), with the largest misses on wide gaps. Their differences between two substrates under one metal beat predicting none, though for electrons only narrowly without the gaps of over 5 eV, but those between two metals on one substrate didn't: they were 0.44 eV off against 0.38, though 70% of those measured at 0.2 eV or more had the right sign. The works were compared with those of 62 pairs, mostly from liquid drops on ceramics or glass and then raised by 28% (the median by which the solid metals' calculated surface energies exceed their liquids' measured surface tensions), and were 0.76 J/m² too high on average, most of all on nitrides, SiC and diamond, and their differences were worse than predicting none (1.04 against 0.54 J/m²). The dipole is unchecked. Where two metals' barriers were calculated to differ by 0.65 eV or more, the measured difference was typically a third of that, so a ranking of metals is the calculation's, and may not hold in real contacts. The 25 electron barriers that were calculated at 0.6 eV or less, with 1.5 eV or more for holes, were 0.5 eV too low on average. About a fifth of the library was added after this comparison: most of its magnets, ordered alloys and semimetals, every crystal of over 24 atoms, and those with Pr, Nd or a noble gas. Eleven electron barriers with those metals, seven of them Cr's, were then 0.77 eV off, or 0.43 without Cr on BN, which was 2.2 eV too low. Three more were stopped unfinished.", "properties": {"electron barrier": {"bar": "missed, with an error in a change of substrate of 0.63 eV, against a bar of 0.40 and 1.31 for predicting no change", "least_change_taken_as_resolved": "0.65 eV"}, "hole barrier": {"bar": "missed, with an error in a change of substrate of 0.80 eV, against a bar of 0.40 and 1.71 for predicting no change", "least_change_taken_as_resolved": "0.8 eV"}}, "failed": {"a barrier's change between two metals on one substrate": "an error of 0.44 eV, against a bar of 0.40 and 0.38 for predicting no change", "work of separation": "an error in a change of 1.04 J/m², against a bar of 0.45 and 0.54 for predicting no change"}}, "known_limit": "Against measurements of liquid metals on crystals with a gap, this method's works of separation did worse than predicting no change. They are those of ideal, clean faces, and can be many times the measured ones, above all on diamond, SiC and nitrides.", "warnings": ["Under this face, AlGaN₂'s ordered cell has planes with unlike shares of Ga and Al, where a random alloy's are alike. So its bare levels and the values belong to this ordering and ending, and needn't be the alloy's.", "AlGaN₂ is a small ordered cell, which stands for a crystal whose mixed atoms are usually disordered. Its gap and band edges may differ from a random one's by a few tenths of an eV.", "Nothing tests how far the two crystals would react in time, or whether this interface could be grown. Other faces, endings or oxygen contents can give very different values."], "substrate": {"formula": "AlGaN2", "space_group": "Pmc2_1", "lattice_lengths_A": [3.141, 5.435, 5.088], "face": "(010)", "cells_in_the_ending": 1, "outer_planes_before_relaxing": "GaN, AlN at 0.9 Å, AlN at 2.7 Å", "on_the_relaxed_bare_face": "each element's outermost atom lies at a depth of 0.0 Å for N, 0.2 Å for Ga and 0.8 Å for Al", "hse06_gap_eV": 4.39, "r2scan_rvv10_gap_without_spin_orbit_coupling_eV": 3.55, "spin_orbit_coupling_included": true, "bare_ionisation_energy_eV": 6.84, "bare_electron_affinity_eV": 2.45}, "film": {"formula": "Pt6Si5", "space_group": "P2_1/m", "lattice_lengths_A": [6.174, 3.518, 15.455], "face": "(001)", "cells_in_the_ending": 1, "outer_planes_before_relaxing": "Pt, PtSi at 0.4 Å, Si at 1.7 Å, PtSi at 2.6 Å", "on_the_relaxed_bare_face": "each element's outermost atom lies at a depth of 0.0 Å for Pt and 0.1 Å for Si", "note": "The lattice lengths are the unstrained crystal's, and the bare levels the strained film's.", "bare_work_function_eV": 5.22}, "fit": "3 cells of Pt₆Si₅(001) on 4 of AlGaN₂(010), with [100] along [100], in 63.9 Å² and 194 atoms; the film is strained by +1.8% and −3.6% in the plane and +1.0% along its normal", "values": {"electron_barrier_eV": 1.97, "hole_barrier_eV": 2.42, "work_of_separation_J_per_m2": 2.25, "shortest_distance_across_A": 1.82, "interface_dipole_eV": 0.79}, "standard_errors": {}, "definitions": {"electron_barrier_eV": "The substrate's conduction edge less the Fermi level.", "hole_barrier_eV": "The Fermi level less the substrate's valence edge.", "work_of_separation_J_per_m2": "The energy to part the interface into two relaxed slabs, with the film still strained.", "shortest_distance_across_A": "The shortest distance between an atom of the substrate and one of the film.", "interface_dipole_eV": "How far joining raises the film's levels against the substrate's, from where a common vacuum level puts them."}, "search": ["the learned potential PET-MAD, with D3's dispersion, relaxed 48 placings of 3 pairs of endings, and has a work of separation of 2.38 J/m² for this one", "AlGaN₂ ends, before relaxing and in one cell of its face, in GaN, AlN at 0.9 Å, AlN at 2.7 Å", "Pt₆Si₅ ends, before relaxing and in one cell of its face, in Pt, PtSi at 0.4 Å, Si at 1.7 Å, PtSi at 2.6 Å", "AlGaN₂'s indices are on its ordered cell's axes, and its (010) is the (10-10) face of its parent wurtzite"], "other_endings": ["in the same DFT with Pt₆Si₅ ending in PtSi, Pt at 0.4 Å, Pt at 2.0 Å, PtSi at 2.3 Å, which ranks 0.15 J/m² behind: electron barrier 2.12 eV, hole barrier 2.27 eV, dipole +0.62 eV and work of separation 2.25 J/m², with a bare work function of 5.19 eV for Pt₆Si₅ and Si–N nearest across (its joined cell's furthest atom, of Si, moved 0.58 Å)", "in the same DFT with Pt₆Si₅ ending in Si, PtSi at 0.8 Å, Pt₂ at 2.5 Å, which ranks 0.18 J/m² behind: electron barrier 1.43 eV, hole barrier 2.95 eV, dipole +1.06 eV and work of separation 2.19 J/m², with a bare work function of 4.94 eV for Pt₆Si₅ and Si–N nearest across (its joined cell's furthest atom, of Si, moved 1.08 Å; less sure, for a rearranged bare slab)"], "bonding": "shortest distance across 1.82 Å (Si–N, the film's atom first); contacts within 1.17 times their covalent radii and 0.7 Å of both atoms' shortest: Si–N 3.1 per nm² at 1.82–1.84 Å, Pt–N 3.1 per nm² at 2.18–2.23 Å, Pt–Ga 6.3 per nm² at 2.43–2.92 Å, Si–Ga 1.6 per nm² at 2.58 Å", "structure": {"cell_A": [[6.283, 0.0, 0.0], [0.0, 10.175, 0.0], [0.0, 0.0, 50.4]], "symbols": "Ga N Al N N Al N Ga Ga N Al N N Al N Ga Ga N Al N N Al N Ga Ga N Al N N Al N Ga Ga N Al N N Al N Ga Ga N Al N N Al N Ga Ga N Al N N Al N Ga Ga N Al N N Al N Ga Ga N Al N N Al N Ga Ga N Al N N Al N Ga Ga N Al N N Al N Ga Ga N Al N N Al N Ga Ga N Al N N Al N Ga Ga N Al N N Al N Ga Ga N Al N N Al N Ga Ga N Al N N Al N Ga Pt Si Pt Si Pt Si Pt Pt Si Si Pt Pt Si Si Pt Pt Si Pt Si Pt Si Pt Pt Si Pt Si Pt Si Pt Pt Si Si Pt Pt Si Si Pt Pt Si Pt Si Pt Si Pt Pt Si Pt Si Pt Si Pt Pt Si Si Pt Pt Si Si Pt Pt Si Pt Si Pt Si Pt", "substrate_atoms": 128, "positions_from_the_learned_potential_A": [[6.28, 0.17, 7.56], [0.0, 1.96, 7.34], [1.57, 2.53, 8.1], [1.57, 4.42, 8.21], [1.57, 1.89, 9.95], [1.57, 0.01, 10.03], [6.28, 4.5, 10.86], [6.28, 2.53, 10.87], [0.0, 0.0, 12.71], [0.0, 1.96, 12.74], [1.57, 2.54, 13.62], [1.57, 4.43, 13.65], [1.57, 1.89, 15.38], [1.57, 0.0, 15.42], [0.0, 4.51, 16.29], [0.0, 2.55, 16.32], [0.0, 0.0, 18.15], [0.0, 1.96, 18.18], [1.57, 2.54, 19.05], [1.57, 4.43, 19.09], [1.57, 1.89, 20.82], [1.57, 0.0, 20.85], [0.0, 4.51, 21.72], [0.0, 2.55, 21.75], [0.01, 10.17, 23.57], [6.27, 1.96, 23.6], [1.55, 2.57, 24.44], [1.57, 4.45, 24.56], [1.51, 1.86, 26.17], [1.54, 0.0, 26.27], [6.28, 4.44, 27.15], [6.27, 2.49, 27.17], [6.28, 5.26, 7.56], [0.0, 7.05, 7.34], [1.57, 7.62, 8.1], [1.57, 9.51, 8.21], [1.57, 6.98, 9.95], [1.57, 5.1, 10.03], [6.28, 9.59, 10.86], [6.28, 7.62, 10.87], [0.0, 5.09, 12.71], [0.0, 7.05, 12.74], [1.57, 7.63, 13.62], [1.57, 9.52, 13.65], [1.57, 6.98, 15.38], [1.57, 5.09, 15.42], [0.0, 9.6, 16.29], [0.0, 7.63, 16.32], [0.0, 5.09, 18.15], [0.0, 7.05, 18.18], [1.57, 7.63, 19.05], [1.57, 9.52, 19.09], [1.57, 6.98, 20.82], [1.57, 5.09, 20.85], [0.0, 9.6, 21.72], [0.0, 7.63, 21.75], [0.01, 5.09, 23.58], [0.01, 7.05, 23.62], [1.58, 7.62, 24.48], [1.57, 9.51, 24.52], [1.6, 6.98, 26.28], [1.58, 5.08, 26.36], [6.27, 9.62, 27.14], [0.02, 7.65, 27.23], [3.14, 0.17, 7.56], [3.14, 1.96, 7.34], [4.71, 2.53, 8.1], [4.71, 4.42, 8.21], [4.71, 1.89, 9.95], [4.71, 0.01, 10.03], [3.14, 4.5, 10.86], [3.14, 2.53, 10.87], [3.14, 0.0, 12.71], [3.14, 1.96, 12.74], [4.71, 2.54, 13.62], [4.71, 4.43, 13.65], [4.71, 1.89, 15.38], [4.71, 0.0, 15.42], [3.14, 4.51, 16.29], [3.14, 2.55, 16.32], [3.14, 0.0, 18.15], [3.14, 1.96, 18.18], [4.71, 2.54, 19.05], [4.71, 4.43, 19.09], [4.71, 1.89, 20.82], [4.71, 0.0, 20.85], [3.14, 4.51, 21.72], [3.14, 2.55, 21.75], [3.14, 0.0, 23.57], [3.13, 1.97, 23.61], [4.71, 2.57, 24.45], [4.71, 4.45, 24.52], [4.71, 1.88, 26.2], [4.76, 0.01, 26.22], [3.19, 4.42, 27.17], [3.08, 2.41, 27.07], [3.14, 5.26, 7.56], [3.14, 7.05, 7.34], [4.71, 7.62, 8.1], [4.71, 9.51, 8.21], [4.71, 6.98, 9.95], [4.71, 5.1, 10.03], [3.14, 9.59, 10.86], [3.14, 7.62, 10.87], [3.14, 5.09, 12.71], [3.14, 7.05, 12.74], [4.71, 7.63, 13.62], [4.71, 9.52, 13.65], [4.71, 6.98, 15.38], [4.71, 5.09, 15.42], [3.14, 9.6, 16.29], [3.14, 7.63, 16.32], [3.14, 5.09, 18.15], [3.14, 7.05, 18.18], [4.71, 7.63, 19.05], [4.71, 9.52, 19.09], [4.71, 6.98, 20.82], [4.71, 5.09, 20.85], [3.14, 9.6, 21.72], [3.14, 7.63, 21.75], [3.14, 5.09, 23.58], [3.14, 7.05, 23.61], [4.72, 7.63, 24.47], [4.71, 9.51, 24.49], [4.71, 6.99, 26.26], [4.74, 5.09, 26.29], [3.17, 9.69, 27.14], [3.15, 7.69, 27.19], [3.12, 5.5, 43.06], [5.46, 5.5, 42.91], [0.8, 3.8, 42.85], [2.81, 3.81, 41.47], [4.47, 5.5, 40.54], [6.27, 3.81, 40.67], [2.71, 3.81, 39.02], [0.37, 5.51, 38.94], [4.23, 5.51, 38.1], [1.09, 3.8, 37.24], [3.42, 3.83, 36.27], [5.92, 5.48, 36.21], [1.96, 5.51, 35.24], [5.1, 3.8, 34.37], [2.72, 3.81, 33.54], [0.31, 5.46, 33.51], [3.12, 5.44, 31.85], [4.84, 3.62, 31.85], [0.05, 5.4, 31.17], [2.02, 5.6, 29.82], [3.51, 4.07, 28.91], [5.86, 4.06, 29.23], [3.12, 8.9, 43.06], [5.46, 8.89, 42.91], [0.8, 7.2, 42.85], [2.81, 7.2, 41.47], [4.47, 8.9, 40.54], [6.27, 7.2, 40.67], [2.71, 7.2, 39.02], [0.37, 8.9, 38.94], [4.23, 8.9, 38.1], [1.09, 7.19, 37.24], [3.42, 7.22, 36.27], [5.92, 8.87, 36.21], [1.96, 8.9, 35.24], [5.1, 7.19, 34.37], [2.65, 7.21, 33.56], [0.31, 8.94, 33.48], [3.11, 8.97, 31.82], [4.82, 7.21, 32.0], [0.06, 9.01, 31.1], [2.04, 8.76, 29.77], [3.74, 7.16, 29.69], [6.03, 7.18, 29.6], [3.12, 2.11, 43.06], [5.46, 2.11, 42.91], [0.8, 0.41, 42.85], [2.81, 0.42, 41.47], [4.47, 2.11, 40.54], [6.27, 0.41, 40.67], [2.71, 0.42, 39.02], [0.37, 2.11, 38.94], [4.23, 2.12, 38.1], [1.09, 0.41, 37.24], [3.42, 0.44, 36.27], [5.92, 2.09, 36.21], [1.96, 2.12, 35.24], [5.1, 0.41, 34.37], [2.73, 0.4, 33.54], [0.39, 2.11, 33.44], [2.74, 2.11, 31.77], [4.85, 0.58, 31.84], [0.05, 2.1, 30.64], [2.14, 2.11, 29.44], [3.48, 0.19, 28.82], [5.85, 0.2, 29.15]], "relaxed_positions_A": [[6.28, 0.17, 7.56], [0.0, 1.96, 7.34], [1.57, 2.53, 8.1], [1.57, 4.42, 8.21], [1.57, 1.89, 9.95], [1.57, 0.01, 10.03], [6.28, 4.5, 10.86], [6.28, 2.53, 10.87], [0.0, 0.0, 12.71], [0.0, 1.96, 12.74], [1.57, 2.54, 13.62], [1.57, 4.43, 13.65], [1.57, 1.89, 15.38], [1.57, 0.0, 15.42], [0.0, 4.51, 16.29], [0.0, 2.55, 16.32], [0.0, 0.0, 18.15], [0.0, 1.96, 18.18], [1.57, 2.54, 19.05], [1.57, 4.43, 19.09], [1.57, 1.89, 20.82], [1.57, 0.0, 20.85], [0.0, 4.51, 21.72], [0.0, 2.55, 21.75], [0.01, 10.17, 23.58], [6.27, 1.96, 23.59], [1.55, 2.56, 24.45], [1.58, 4.45, 24.55], [1.51, 1.85, 26.17], [1.55, -0.02, 26.29], [6.28, 4.4, 27.12], [6.26, 2.45, 27.21], [6.28, 5.26, 7.56], [0.0, 7.05, 7.34], [1.57, 7.62, 8.1], [1.57, 9.51, 8.21], [1.57, 6.98, 9.95], [1.57, 5.1, 10.03], [6.28, 9.59, 10.86], [6.28, 7.62, 10.87], [0.0, 5.09, 12.71], [0.0, 7.05, 12.74], [1.57, 7.63, 13.62], [1.57, 9.52, 13.65], [1.57, 6.98, 15.38], [1.57, 5.09, 15.42], [0.0, 9.6, 16.29], [0.0, 7.63, 16.32], [0.0, 5.09, 18.15], [0.0, 7.05, 18.18], [1.57, 7.63, 19.05], [1.57, 9.52, 19.09], [1.57, 6.98, 20.82], [1.57, 5.09, 20.85], [0.0, 9.6, 21.72], [0.0, 7.63, 21.75], [0.01, 5.09, 23.59], [0.02, 7.04, 23.61], [1.59, 7.61, 24.5], [1.58, 9.5, 24.52], [1.62, 6.97, 26.29], [1.59, 5.06, 26.37], [6.27, 9.6, 27.11], [0.03, 7.64, 27.25], [3.14, 0.17, 7.56], [3.14, 1.96, 7.34], [4.71, 2.53, 8.1], [4.71, 4.42, 8.21], [4.71, 1.89, 9.95], [4.71, 0.01, 10.03], [3.14, 4.5, 10.86], [3.14, 2.53, 10.87], [3.14, 0.0, 12.71], [3.14, 1.96, 12.74], [4.71, 2.54, 13.62], [4.71, 4.43, 13.65], [4.71, 1.89, 15.38], [4.71, 0.0, 15.42], [3.14, 4.51, 16.29], [3.14, 2.55, 16.32], [3.14, 0.0, 18.15], [3.14, 1.96, 18.18], [4.71, 2.54, 19.05], [4.71, 4.43, 19.09], [4.71, 1.89, 20.82], [4.71, 0.0, 20.85], [3.14, 4.51, 21.72], [3.14, 2.55, 21.75], [3.14, -0.0, 23.58], [3.13, 1.96, 23.6], [4.71, 2.55, 24.46], [4.71, 4.44, 24.51], [4.69, 1.86, 26.21], [4.76, -0.01, 26.23], [3.2, 4.41, 27.18], [3.08, 2.41, 27.09], [3.14, 5.26, 7.56], [3.14, 7.05, 7.34], [4.71, 7.62, 8.1], [4.71, 9.51, 8.21], [4.71, 6.98, 9.95], [4.71, 5.1, 10.03], [3.14, 9.59, 10.86], [3.14, 7.62, 10.87], [3.14, 5.09, 12.71], [3.14, 7.05, 12.74], [4.71, 7.63, 13.62], [4.71, 9.52, 13.65], [4.71, 6.98, 15.38], [4.71, 5.09, 15.42], [3.14, 9.6, 16.29], [3.14, 7.63, 16.32], [3.14, 5.09, 18.15], [3.14, 7.05, 18.18], [4.71, 7.63, 19.05], [4.71, 9.52, 19.09], [4.71, 6.98, 20.82], [4.71, 5.09, 20.85], [3.14, 9.6, 21.72], [3.14, 7.63, 21.75], [3.14, 5.09, 23.59], [3.15, 7.04, 23.61], [4.73, 7.62, 24.48], [4.71, 9.5, 24.48], [4.74, 6.96, 26.24], [4.75, 5.07, 26.3], [3.18, 9.66, 27.16], [3.2, 7.65, 27.21], [3.07, 5.53, 43.06], [5.4, 5.53, 42.92], [0.75, 3.83, 42.86], [2.76, 3.84, 41.47], [4.41, 5.53, 40.55], [6.21, 3.83, 40.68], [2.65, 3.84, 39.03], [0.31, 5.53, 38.95], [4.18, 5.54, 38.11], [1.03, 3.83, 37.25], [3.37, 3.86, 36.27], [5.86, 5.51, 36.22], [1.91, 5.54, 35.24], [5.04, 3.83, 34.38], [2.66, 3.86, 33.54], [0.24, 5.49, 33.51], [3.11, 5.46, 31.85], [4.81, 3.64, 31.85], [0.02, 5.41, 31.16], [2.01, 5.63, 29.82], [3.49, 4.09, 28.94], [5.87, 4.07, 29.23], [3.07, 8.92, 43.06], [5.4, 8.92, 42.92], [0.75, 7.22, 42.86], [2.76, 7.23, 41.47], [4.41, 8.92, 40.55], [6.21, 7.23, 40.68], [2.65, 7.23, 39.03], [0.31, 8.93, 38.95], [4.18, 8.93, 38.11], [1.03, 7.22, 37.25], [3.37, 7.25, 36.27], [5.86, 8.9, 36.22], [1.91, 8.93, 35.24], [5.04, 7.22, 34.38], [2.61, 7.24, 33.56], [0.24, 8.97, 33.48], [3.1, 9.0, 31.83], [4.8, 7.23, 32.01], [0.01, 9.05, 31.1], [2.01, 8.84, 29.8], [3.71, 7.22, 29.7], [6.04, 7.21, 29.63], [3.07, 2.14, 43.06], [5.4, 2.14, 42.92], [0.75, 0.44, 42.86], [2.76, 0.44, 41.47], [4.41, 2.14, 40.55], [6.21, 0.44, 40.68], [2.65, 0.44, 39.03], [0.31, 2.14, 38.95], [4.18, 2.14, 38.11], [1.03, 0.43, 37.25], [3.37, 0.46, 36.27], [5.86, 2.12, 36.22], [1.91, 2.15, 35.24], [5.04, 0.44, 34.38], [2.67, 0.42, 33.54], [0.32, 2.13, 33.49], [2.7, 2.14, 31.8], [4.82, 0.63, 31.84], [0.06, 2.13, 30.65], [2.16, 2.1, 29.46], [3.49, 0.2, 28.83], [5.88, 0.28, 29.13]], "largest_force_eV_per_A": 0.037}, "run_times": ["structure search with the learned potential PET-MAD and D3 (194 atoms): 451 s on 16 vCPUs (AMD EPYC).", "r²SCAN+rVV10 potentials and edges of a bulk crystal in our DFT code (8 atoms): 5 s on 16 vCPUs (AMD EPYC).", "HSE06 band edges of a bulk crystal in our DFT code (8 atoms): 7 s on 16 vCPUs (AMD EPYC).", "r²SCAN+rVV10 relaxation of a slab in our DFT code, 7 runs (66 to 194 atoms): 107 to 1,188 s each on 16 vCPUs (AMD EPYC, Intel Xeon).", "r²SCAN+rVV10 single point of a slab in our DFT code, 3 runs (194 atoms): 278 to 424 s each on 60 vCPUs (AMD EPYC, Intel Xeon).", "r²SCAN+rVV10 single point of a slab in our DFT code, 4 runs (66 to 128 atoms): 75 to 140 s each on 16 vCPUs (Intel Xeon)."]}